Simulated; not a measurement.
{"formula": "Ba3Sc2TeO9", "space_group": "P6_3mc", "property": "effective masses", "method": {"name": "r²SCAN without spin–orbit coupling or phonons, as the bare bands' conductivity masses, averaged over each edge's carriers at 300 K", "program": "The DFT code and BoltzTraP2 26.3.1", "known_error": "In our tests against HSE06 with spin–orbit coupling, r²SCAN's mean masses were 8% off for the electrons of 12 semiconductors and 13% off for the holes of nine, which were mostly too light."}, "notes": ["A carrier's mass is the harmonic mean over directions.", "The distance to the next band is the least at one k-point, among the states within 0.1 eV of the edge.", "A density-of-states mass gives the effective density of states at 300 K, and can lie under the conductivity mass where a band isn't parabolic.", "The remaining notes are on the crystal's structure and ground state.", "The gap in r²SCAN is typically 20 to 30% too narrow, by our tests."], "values": {"electron_mass_mₑ": 1.1, "electron_masses_by_direction_mₑ": {"in the ab plane": 1.1, "along c": 0.98}, "electron_density_of_states_mass_mₑ": 0.97, "effective_density_of_conduction_states_at_300_K_per_cm3": 2.4e+19, "conduction_bottom_at": "Γ", "distance_to_the_next_conduction_band_eV": 0.15, "hole_mass_mₑ": 2.4, "hole_masses_by_direction_mₑ": {"in the ab plane": 2.0, "along c": 4.3}, "hole_density_of_states_mass_mₑ": 2.1, "effective_density_of_valence_states_at_300_K_per_cm3": 7.9e+19, "valence_top_at": "Γ", "distance_to_the_next_valence_band_eV": 0.0}, "structure": {"cell": {"a": 5.89, "c": 14.598}, "sites": [["Ba", "2a", 0, 0, 0], ["Ba", "2b", "1/3", "2/3", 0.1515], ["Ba", "2b", "1/3", "2/3", 0.836], ["Sc", "2a", 0, 0, 0.2405], ["Sc", "2b", "1/3", "2/3", 0.5986], ["Te", "2b", "1/3", "2/3", 0.4018], ["O", "6c", 0.1631, 0.8369, 0.6629], ["O", "6c", 0.1765, 0.8235, 0.3286], ["O", "6c", 0.4838, 0.5162, 0.4839]], "relaxed_in": "r²SCAN", "starting_structure": "a guess, made by putting other elements into another crystal's structure, and relaxing or resizing it with learned potentials"}, "ground_state": {"method": "r²SCAN", "program": "dft", "energy_above_hull_meV_per_atom": 0, "magnetic_order": "none"}, "run_times": {"this_property": ["r²SCAN single point with band energies, 6 runs (30 atoms, 32 k-points): from 14 s (bands at 16 k-points) to 92 s (bands at 320 k-points) on 16 vCPUs (AMD EPYC), summing to 4.4 min.", "BoltzTraP2, band interpolation and Boltzmann transport (30 atoms, 11 bands, 112 irreducible k-points): 12 s on 4 vCPUs (AMD EPYC).", "Together these used 71 vCPU-minutes."]}}